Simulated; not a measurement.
{"formula": "Nb12Sn3Bi", "space_group": "Pmmm", "property": "orbital make-up of the electronic states", "method": {"name": "r²SCAN, with Löwdin's projections of the states", "program": "our DFT code", "known_error": "In our tests on 61 crystals, our DFT code and VASP agreed within 0.05 eV on a centre and 1 point on a share nine times in ten, but another choice of orbitals often changes a share by 10 to 60% of itself, and typically moves a centre by 0.1 eV, or by 0.3 for an early metal's d and 0.7 for a metal's p."}, "notes": ["Our DFT code projects the states on free atoms' orbitals, made orthogonal by Löwdin's method, and our own script averages over energy, so counts and shares are approximate.", "A shell's centre is the mean energy of the middle 80% of its filled states, over all its element's atoms, and its marks are the means around their 10% and 90% points. Its count includes its share of the bonds, so a formally empty shell has one too.", "Energies are from the Fermi level, and states are counted down to −17 eV. A shell may have gaps between its marks, so its centre is a mean and needn't be a level. Weight in a distant band can pull a mark far out, and the centre too.", "Densities of states are of both spins, and are converged to about 5%, except beside narrow peaks and in dips. Those at the Fermi level are averaged over about 0.1 eV, so beside a steep edge they take in its tail.", "The rest of the states lies in shells that aren't named, such as most elements' outer s, or in no orbital, as between the atoms. Most metals' empty p shells aren't projected on, so their neighbours' counts and shares take in part of that weight.", "These states are calculated without spin–orbit coupling, which would split Bi 6p and Sn 5p."], "structure": {"cell": {"a": 5.344, "b": 5.299, "c": 10.621}, "sites": [["Nb", "2m", 0, 0.2561, 0], ["Nb", "2n", 0, 0.2471, 0.5], ["Nb", "2s", 0.5, 0, 0.1265], ["Nb", "2s", 0.5, 0, 0.3713], ["Nb", "4x", 0.2491, 0.5, 0.2466], ["Sn", "1f", 0.5, 0.5, 0], ["Sn", "2q", 0, 0, 0.2496], ["Bi", "1h", 0.5, 0.5, 0.5]], "relaxed_in": "r²SCAN", "starting_structure": "a guess, made by putting other elements into another crystal's structure, and relaxing or resizing it with learned potentials"}, "values": {"filled_shells": {"Nb 4d": {"electrons_per_atom": 4.3, "centre_eV": -1.73, "lower_mark_eV": -4.1, "upper_mark_eV": -0.2}, "Sn 5s": {"electrons_per_atom": 1.2, "centre_eV": -8.27, "lower_mark_eV": -8.8, "upper_mark_eV": -5.7}, "Sn 5p": {"electrons_per_atom": 2.8, "centre_eV": -3.11, "lower_mark_eV": -4.7, "upper_mark_eV": -1.0}, "Bi 6s": {"electrons_per_atom": 1.4, "centre_eV": -12.07, "lower_mark_eV": -12.2, "upper_mark_eV": -9.6}, "Bi 6p": {"electrons_per_atom": 3.3, "centre_eV": -4.02, "lower_mark_eV": -5.1, "upper_mark_eV": -1.5}}, "states_at_the_fermi_level_per_eV_per_atom": 1.31, "mean_states_per_eV_per_atom_in_ranges_from_the_fermi_level": {"−1.5 to 0 eV": 1.07, "−0.3 to 0 eV": 1.53, "0 to 0.3 eV": 0.66, "0 to 1.5 eV": 0.48}, "shares_at_the_fermi_level_percent": {"Nb 4d": 86, "Sn 5p": 5, "Bi 6p": 1, "the rest": 8}, "states_at_the_fermi_level_per_eV_per_atom_of_its_element": {"Nb 4d": 1.49, "Sn 5s": 0.034, "Sn 5p": 0.32, "Bi 6s": 0.03, "Bi 6p": 0.18}}, "ground_state": {"method": "r²SCAN", "program": "our DFT code", "energy_above_hull_meV_per_atom": 0, "magnetic_order": "none"}, "notes_on_the_results": {"notes": ["Within 1.5 eV of the Fermi level the density of states, per eV and atom and averaged over about 0.1 eV, is highest (1.63) at −0.10 eV. It stays above half of that from −0.78 to +0.13 eV. Within 1.5 eV of the Fermi level it is lowest (0.26) at +0.40 eV."]}, "run_times": {"this_property": ["Our DFT code, r²SCAN single point with density of states (16 atoms, 196 k-points, 1,092-point k-mesh for the density of states): 2.1 min on 16 vCPUs (Intel Xeon)."]}}